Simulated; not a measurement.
{"series": "Ordered monolayers: R = phenyl; bare Mo(110); 3.58 molecules per nm²", "what_changes": "the head", "about": "These values are gathered from the members' own records, and the series may have further members that aren't given here. A pair of members is compared in the methods that have both. The methods disagree on it if two put it in opposite orders, each by more than any stated margin, and it's otherwise too close to tell if one is within that margin. Signs are counted likewise. A percentage is null where the mean size is within the margin. Agreement between methods doesn't show that they're right.", "quantities": [{"quantity": "the energy of the equation, per molecule, in eV", "methods_and_checks": ["Plane-wave PAW DFT in VASP 6.6.1, at 0 K with no vibrations. rev-vdW-DF2 relaxed the structures, and r²SCAN+rVV10, optB88-vdW and BEEF-vdW are single points on those. These calculations missed our marks against measured monolayers, as their changes of work function are off by 69 to 87%, mostly too negative, and their energies are unchecked. A second, harder search of 55 random layers found a packing over 0.1 eV lower for 3 of them, by up to 0.3 eV (16%). It moved their changes of work function, which depend strongly on the packing, by about 0.14 eV (12%) on average, and by up to 1.6 eV."], "members": [{"member": "R–COOH → RCOO* + ½ H₂", "note": "A carboxylate has bent over, and binds through its carbon too. Its dipole is unlike the upright form's. A ring has leant over, and binds the metal through its own carbons, so its values are unlike an upright layer's, which in BEEF-vdW is often the lower.", "rev-vdW-DF2": -3.18, "r²SCAN+rVV10": -3.44, "optB88-vdW": -3.16, "BEEF-vdW": -2.29}, {"member": "R–C≡CH → RCC* + ½ H₂", "rev-vdW-DF2": -3.76, "r²SCAN+rVV10": -4.06, "optB88-vdW": -3.69, "BEEF-vdW": -3.19}, {"member": "R–NH₂ → RNH₂*", "note": "A ring has leant over, and binds the metal through its own carbons, so its values are unlike an upright layer's, which in BEEF-vdW is often the lower.", "rev-vdW-DF2": -1.8, "r²SCAN+rVV10": -1.96, "optB88-vdW": -1.73, "BEEF-vdW": -0.97}, {"member": "R–OH → RO* + ½ H₂", "note": "A ring has leant over, and binds the metal through its own carbons, so its values are unlike an upright layer's, which in BEEF-vdW is often the lower.", "rev-vdW-DF2": -2.42, "r²SCAN+rVV10": -2.6, "optB88-vdW": -2.42, "BEEF-vdW": -1.77}, {"member": "R–PO(OH)₂ → RPO₃* + H₂", "rev-vdW-DF2": -3.65, "r²SCAN+rVV10": -3.86, "optB88-vdW": -3.87, "BEEF-vdW": -3.25}, {"member": "R–PO(OH)₂ → RPO₃H* + ½ H₂", "note": "A ring has leant over, and binds the metal through its own carbons, so its values are unlike an upright layer's, which in BEEF-vdW is often the lower. A proton has passed between the cell's heads, which hold 0 and 2 acidic H, so the equation gives only their average form.", "rev-vdW-DF2": -3.5, "r²SCAN+rVV10": -3.76, "optB88-vdW": -3.55, "BEEF-vdW": -2.52}, {"member": "R–SH → RS* + ½ H₂", "note": "A ring has leant over, and binds the metal through its own carbons, so its values are unlike an upright layer's, which in BEEF-vdW is often the lower.", "rev-vdW-DF2": -3.37, "r²SCAN+rVV10": -3.57, "optB88-vdW": -3.23, "BEEF-vdW": -2.57}, {"member": "R–SO₃H → RSO₃* + ½ H₂", "note": "A ring has leant over, and binds the metal through its own carbons, so its values are unlike an upright layer's, which in BEEF-vdW is often the lower.", "rev-vdW-DF2": -3.08, "r²SCAN+rVV10": -3.38, "optB88-vdW": -3.1, "BEEF-vdW": -2.12}], "agreement": {"margin": 0.1, "all methods": {"on_each_member's_sign": {"agree": 8, "disagree": 0}, "on_each_pair's_order": {"agree": 23, "disagree": 1, "too_close_to_tell": 4}}, "r²SCAN+rVV10 against rev-vdW-DF2": {"on_each_member's_sign": {"agree": 8, "disagree": 0}, "on_each_pair's_order": {"agree": 26, "disagree": 0, "too_close_to_tell": 2}, "mean_difference": -0.234, "mean_absolute_difference_as_percent_of_the_mean_size": 7.6, "mean_absolute_difference_in_changes_between_members_as_percent_of_their_mean_size": 8.5}, "optB88-vdW against rev-vdW-DF2": {"on_each_member's_sign": {"agree": 8, "disagree": 0}, "on_each_pair's_order": {"agree": 25, "disagree": 1, "too_close_to_tell": 2}, "mean_difference": 0.00125, "mean_absolute_difference_as_percent_of_the_mean_size": 2.4, "mean_absolute_difference_in_changes_between_members_as_percent_of_their_mean_size": 16.0}, "BEEF-vdW against rev-vdW-DF2": {"on_each_member's_sign": {"agree": 8, "disagree": 0}, "on_each_pair's_order": {"agree": 25, "disagree": 0, "too_close_to_tell": 3}, "mean_difference": 0.76, "mean_absolute_difference_as_percent_of_the_mean_size": 24.6, "mean_absolute_difference_in_changes_between_members_as_percent_of_their_mean_size": 31.7}}}, {"quantity": "the change of work function, in eV", "methods_and_checks": ["Plane-wave PAW DFT in VASP 6.6.1, at 0 K with no vibrations. rev-vdW-DF2 relaxed the structures, and r²SCAN+rVV10, optB88-vdW and BEEF-vdW are single points on those. These calculations missed our marks against measured monolayers, as their changes of work function are off by 69 to 87%, mostly too negative, and their energies are unchecked. A second, harder search of 55 random layers found a packing over 0.1 eV lower for 3 of them, by up to 0.3 eV (16%). It moved their changes of work function, which depend strongly on the packing, by about 0.14 eV (12%) on average, and by up to 1.6 eV."], "members": [{"member": "R–COOH → RCOO* + ½ H₂", "note": "A carboxylate has bent over, and binds through its carbon too. Its dipole is unlike the upright form's. A ring has leant over, and binds the metal through its own carbons, so its values are unlike an upright layer's, which in BEEF-vdW is often the lower.", "rev-vdW-DF2": -1.38, "r²SCAN+rVV10": -1.48, "optB88-vdW": -1.35, "BEEF-vdW": -1.24}, {"member": "R–C≡CH → RCC* + ½ H₂", "rev-vdW-DF2": -0.73, "r²SCAN+rVV10": -0.76, "optB88-vdW": -0.7, "BEEF-vdW": -0.58}, {"member": "R–NH₂ → RNH₂*", "note": "A ring has leant over, and binds the metal through its own carbons, so its values are unlike an upright layer's, which in BEEF-vdW is often the lower.", "rev-vdW-DF2": -2.15, "r²SCAN+rVV10": -2.28, "optB88-vdW": -2.14, "BEEF-vdW": -2.03}, {"member": "R–OH → RO* + ½ H₂", "note": "A ring has leant over, and binds the metal through its own carbons, so its values are unlike an upright layer's, which in BEEF-vdW is often the lower.", "rev-vdW-DF2": -1.41, "r²SCAN+rVV10": -1.48, "optB88-vdW": -1.37, "BEEF-vdW": -1.24}, {"member": "R–PO(OH)₂ → RPO₃* + H₂", "rev-vdW-DF2": -2.01, "r²SCAN+rVV10": -2.1, "optB88-vdW": -1.98, "BEEF-vdW": -1.82}, {"member": "R–PO(OH)₂ → RPO₃H* + ½ H₂", "note": "A ring has leant over, and binds the metal through its own carbons, so its values are unlike an upright layer's, which in BEEF-vdW is often the lower. A proton has passed between the cell's heads, which hold 0 and 2 acidic H, so the equation gives only their average form.", "rev-vdW-DF2": -0.53, "r²SCAN+rVV10": -0.57, "optB88-vdW": -0.49, "BEEF-vdW": -0.37}, {"member": "R–SH → RS* + ½ H₂", "note": "A ring has leant over, and binds the metal through its own carbons, so its values are unlike an upright layer's, which in BEEF-vdW is often the lower.", "rev-vdW-DF2": -1.58, "r²SCAN+rVV10": -1.64, "optB88-vdW": -1.54, "BEEF-vdW": -1.41}, {"member": "R–SO₃H → RSO₃* + ½ H₂", "note": "A ring has leant over, and binds the metal through its own carbons, so its values are unlike an upright layer's, which in BEEF-vdW is often the lower.", "rev-vdW-DF2": -0.37, "r²SCAN+rVV10": -0.39, "optB88-vdW": -0.33, "BEEF-vdW": -0.19}], "agreement": {"margin": 0.3, "all methods": {"on_each_member's_sign": {"agree": 7, "disagree": 0, "too_close_to_tell": 1}, "on_each_pair's_order": {"agree": 22, "disagree": 0, "too_close_to_tell": 6}}, "r²SCAN+rVV10 against rev-vdW-DF2": {"on_each_member's_sign": {"agree": 8, "disagree": 0}, "on_each_pair's_order": {"agree": 22, "disagree": 0, "too_close_to_tell": 6}, "mean_difference": -0.0675, "mean_absolute_difference_as_percent_of_the_mean_size": 5.3, "mean_absolute_difference_in_changes_between_members_as_percent_of_their_mean_size": 5.7}, "optB88-vdW against rev-vdW-DF2": {"on_each_member's_sign": {"agree": 8, "disagree": 0}, "on_each_pair's_order": {"agree": 22, "disagree": 0, "too_close_to_tell": 6}, "mean_difference": 0.0325, "mean_absolute_difference_as_percent_of_the_mean_size": 2.6, "mean_absolute_difference_in_changes_between_members_as_percent_of_their_mean_size": 1.3}, "BEEF-vdW against rev-vdW-DF2": {"on_each_member's_sign": {"agree": 7, "disagree": 0, "too_close_to_tell": 1}, "on_each_pair's_order": {"agree": 22, "disagree": 0, "too_close_to_tell": 6}, "mean_difference": 0.16, "mean_absolute_difference_as_percent_of_the_mean_size": 12.6, "mean_absolute_difference_in_changes_between_members_as_percent_of_their_mean_size": 3.4}}}]}